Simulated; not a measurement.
{"property": "local vibrational modes of a defect", "host": "4H-SiC", "formula": "SiC", "defect": "C on a site of Si paired with F on a site of C", "symbol": "C_Si–F_C", "charge": "+2", "space_group_of_the_host": "P6_3mc", "series": ["Local modes of C on a site of Si paired with another defect, in 4H-SiC", "Local modes of C_Si–F_C in 4H-SiC, by charge", "Local modes of C_Si–F_C(+2) across hosts"], "method": "Every value is calculated by DFT, and not measured, in the plane-wave PAW program VASP 6.6.1, and is in the meta-GGA r²SCAN unless it's under another method's name. The cell has 96 sites, on the lattice of r²SCAN in our DFT code, with one mean-value k-point, a cutoff of 500 eV and the PAW files C_GW_new, F_GW_new and Si. Its charge has a uniform background, and its forces no correction for that. Each run began with a rough one in PBEsol, from neutral atoms, whose mismatch in charge can set off a BRMIX warning there. The form and spin that it starts from were the lowest at this charge in HSE06, in a search of many sites, shapes and spins in our DFT code, on an earlier build, in which this charge is stable for some Fermi levels. That leaves out states whose carrier spreads into the host's bands. Such a search misses a lower form in about 4% of cases. r²SCAN relaxed that start, and moved each light atom (C#2 and F#1) by ±0.02 Å along three axes. The other force constants began as the perfect supercell's in r²SCAN, with guessed springs for new bonds. Those that a local mode needs were then calculated, by further moves along it, until at least 95% of it lay along calculated moves. That analysis is by our own code. To compare methods, the screened hybrid HSE06 and the GGAs PBEsol and RPBE were each set to relax the defect in that cell, and to move it there along the highest of those modes, up to three (only the highest of a degenerate set), allowing for a small change in their shape. All keep that one lattice. Each method's own would change its values. There is no dispersion term, spin–orbit coupling, temperature or zero-point expansion of the lattice.", "lab_check": "For modes of heavier atoms, r²SCAN passed a check against 45 measured lines in semiconductors, with none in an oxide. It found no mode for one. Its harmonic values of the rest were 2.0% off on average and 9% at worst, and its changes between defects in one host were 8% off, with the right sign in 269 of the 270 that were over 3%. HSE06 was about 2% off, and PBEsol and RPBE 3 to 4% too low. Over both H and heavier atoms, 45 isotope shifts were 4.6% off. Most of the measured lines were read in abstracts, reviews and tables, and no mode in a gap of the host's bands was among them.", "known_error": "In 95 defects in oxides, nitrides and other crystals with wide gaps, a cell of about twice this size changed local modes by 0.5% on average and 2.6% at most, but for one that relaxed otherwise. A 2×2×2 k-mesh changed those of about 120 defects by 0.2% on average and 3% at most. Harder PAW files at 950 eV changed 115 defects' modes by 0.5% on average and 7% at most. Moving every atom changed three defects' by at most 0.2%. A mode near a band's edge can count as local in one cell and not in another, and one can be missed if it's weakly localised, above all in a gap, or if it lies mostly on a displaced neighbour. Under 1,000 cm⁻¹ HSE06's values, which come from its forces, are now and then rough. ", "definitions": "A local mode here lies outside the perfect crystal's phonon bands (over 1% above their top, or in a gap and 2.5% clear of them), and has at least 30% of its kinetic energy on the light atoms and their neighbours. The defect's other atoms may have modes of their own, which are given apart, and only where they were calculated and lie over 2% above the bands. The point group is that of the atoms within about 3 Å of the defect, to 0.05 Å. Modes that it makes degenerate are given as one, at their mean, since the cell's shape and its k-points can split them, and can lower the point group too. Wavenumbers are harmonic unless they're called anharmonic, and are for each element's commonest isotope. Whether a mode shows in infrared absorption or Raman scattering isn't calculated. A light atom's force constants and own wavenumbers are with every other atom held, along its three principal axes, and aren't lines of a spectrum. Its quartiles are those of the wavenumbers among which its kinetic energy along that axis is shared once all atoms move. Inside the host's bands these are rough, since they rest mostly on the perfect crystal's force constants, and are no sharp lines. A small v is a vacancy.", "notes": ["PBEsol has no value for a mode that may mix strongly with others in that method, or that it found unstable."], "structure_in_r²SCAN": {"shape": "One F lies 0.37 Å from a 4-fold site of C, with 3 Si at 1.89 to 2.45 Å. One C lies 0.49 Å from a 4-fold site of Si, with 3 C at 1.57 Å. Those two atoms are 2.68 Å apart.", "point_group": "Cs", "atoms_Å": {"F#1": "0.000 0.000 0.000", "C#2": "0.005 -2.596 0.678", "C#3": "-1.347 -2.983 -0.014", "C#4": "1.359 -2.984 -0.012", "C#5": "0.006 -2.231 2.208", "Si#6": "-1.677 0.658 0.582", "Si#7": "1.693 0.659 0.582", "C#8": "3.048 -0.349 -0.113", "C#9": "-3.034 -0.348 -0.112"}, "largest_force_left_eV/Å": 0.006}, "electrons_in_r²SCAN": {"net_spin_μB": 1, "moments_in_the_atoms'_spheres_μB": {"C#2": 0.37}, "least_gap_within_one_spin_at_the_k_point_eV": 1.42, "energies_of_other_net_spins_above_it_unrelaxed_eV": {"3 μB": 2.76}}, "top_of_the_host's_phonon_bands_in_r²SCAN": "956 cm⁻¹, from the force constants of a perfect cell of 160 sites. Those lack the long-range field of the longest longitudinal optical waves, which may lie higher, or in a gap. Without that field a gap among the optical bands can also close, and a mode in it then isn't listed.", "local_modes": [{"r²SCAN_wavenumber_cm⁻¹": 708, "degeneracy": 1, "lies": "in the gap between the host's phonon bands, from 627 to 740 cm⁻¹", "motion": "It's mostly a motion of other atoms, with under a tenth of its kinetic energy on C#2 and F#1.", "shares_of_its_kinetic_energy": {"C#5": 0.34, "C#2": 0.07, "C#8": 0.07, "C#9": 0.05, "C#4": 0.03, "C#3": 0.02}, "moves_for_a_longest_of_1": {"C#2": "0.00 0.46 -0.08", "C#3": "-0.08 -0.24 0.03", "C#4": "0.10 -0.23 0.09", "C#5": "-0.03 -0.94 0.34", "Si#6": "-0.04 0.01 0.04", "Si#7": "0.04 0.01 0.04", "C#8": "-0.39 -0.20 -0.14", "C#9": "0.31 -0.17 -0.12"}, "changes_of_bonds_with_those_moves": {"C#2–C#3": 0.19, "C#2–C#4": 0.19}, "isotopes_in_r²SCAN": [{"change": "¹³C in place of ¹²C at C#2", "wavenumber_cm⁻¹": 706, "shift_cm⁻¹": -2.0}, {"change": "¹³C in place of ¹²C at C#5", "wavenumber_cm⁻¹": 700, "shift_cm⁻¹": -7.5}], "by_method_cm⁻¹": {"r²SCAN": 708, "HSE06": 712, "PBEsol": 706, "RPBE": 707}, "methods'_range_as_%_of_their_mean": 0.9}, {"r²SCAN_wavenumber_cm⁻¹": 690, "degeneracy": 1, "lies": "in the gap between the host's phonon bands, from 627 to 740 cm⁻¹", "motion": "It's mostly a motion of other atoms, with under a tenth of its kinetic energy on C#2 and F#1.", "shares_of_its_kinetic_energy": {"C#4": 0.23, "C#8": 0.21, "C#3": 0.13, "C#9": 0.09, "C#5": 0.02}, "moves_for_a_longest_of_1": {"F#1": "0.07 0.00 0.00", "C#2": "-0.25 -0.01 -0.02", "C#3": "-0.14 0.72 -0.14", "C#4": "-0.02 -0.98 0.21", "C#5": "-0.17 0.24 -0.04", "Si#6": "0.05 0.02 0.00", "Si#7": "0.10 -0.04 -0.03", "C#8": "-0.80 -0.41 -0.30", "C#9": "-0.54 0.25 0.21"}, "changes_of_bonds_with_those_moves": {"C#2–C#3": -0.22, "C#2–C#4": 0.34}, "by_method_cm⁻¹": {"r²SCAN": 690, "HSE06": 697, "PBEsol": 674, "RPBE": 682}, "methods'_range_as_%_of_their_mean": 3.4}, {"r²SCAN_wavenumber_cm⁻¹": 686, "degeneracy": 1, "lies": "in the gap between the host's phonon bands, from 627 to 740 cm⁻¹", "motion": "It's mostly a motion of other atoms, with under a tenth of its kinetic energy on C#2 and F#1.", "shares_of_its_kinetic_energy": {"C#9": 0.2, "C#3": 0.19, "C#5": 0.19, "C#4": 0.08, "C#8": 0.07}, "moves_for_a_longest_of_1": {"F#1": "-0.02 -0.05 -0.01", "C#2": "0.07 0.07 -0.06", "C#3": "-0.29 -0.94 0.15", "C#4": "0.36 -0.52 0.11", "C#5": "0.01 1.00 0.00", "Si#6": "-0.14 -0.02 -0.05", "Si#7": "0.10 -0.01 -0.04", "C#8": "-0.48 -0.34 -0.16", "C#9": "0.80 -0.52 -0.29"}, "changes_of_bonds_with_those_moves": {"C#2–C#3": 0.47, "C#2–C#4": 0.32, "C#2–C#5": 0.27, "F#1–Si#6": 0.1, "F#1–Si#7": 0.11}, "by_method_cm⁻¹": {"r²SCAN": 686, "HSE06": 693, "RPBE": 683}, "methods'_range_as_%_of_their_mean": 1.4}], "light_atoms_in_r²SCAN": [{"atom": "C#2", "neighbours_Å": {"C#3": 1.568, "C#4": 1.569, "C#5": 1.573}, "principal_axes": [{"axis": "-1.00 -0.01 -0.02", "force_constant_eV/Å²": 27.6, "own_wavenumber_cm⁻¹": 791, "quartiles_cm⁻¹": [590, 910, 960]}, {"axis": "-0.03 0.34 0.94", "force_constant_eV/Å²": 26.7, "own_wavenumber_cm⁻¹": 778, "quartiles_cm⁻¹": [570, 860, 950]}, {"axis": "0.00 -0.94 0.34", "force_constant_eV/Å²": 11.7, "own_wavenumber_cm⁻¹": 514, "quartiles_cm⁻¹": [460, 500, 520]}]}, {"atom": "F#1", "neighbours_Å": {"Si#6": 1.893, "Si#7": 1.907}, "angle_between_them_°": 125, "principal_axes": [{"axis": "0.03 -1.00 -0.01", "force_constant_eV/Å²": 6.66, "own_wavenumber_cm⁻¹": 309, "quartiles_cm⁻¹": [260, 280, 330]}, {"axis": "-0.05 -0.02 1.00", "force_constant_eV/Å²": 4.76, "own_wavenumber_cm⁻¹": 261, "quartiles_cm⁻¹": [200, 230, 280]}, {"axis": "1.00 0.03 0.05", "force_constant_eV/Å²": 3.56, "own_wavenumber_cm⁻¹": 226, "quartiles_cm⁻¹": [170, 170, 170]}]}], "bonds_by_method_Å": {"mean from C#2 to C#3, C#4 and C#5": {"r²SCAN": 1.57, "HSE06": 1.563, "PBEsol": 1.545, "RPBE": 1.555}, "mean from F#1 to Si#6 and Si#7": {"r²SCAN": 1.9, "HSE06": 1.899, "PBEsol": 1.954, "RPBE": 1.958}}, "host_crystal": {"primitive_cell_Å": ["3.0779 0.0000 0.0000", "-1.5390 2.6655 0.0000", "0.0000 0.0000 10.0772"], "supercell_matrices": {"96 sites": [[4, 2, 0], [-2, 2, 0], [1, 2, 1]]}}, "run_times": ["r²SCAN relaxation, force constants and local modes, in VASP, in the small cell (96 atoms): 9,011 s on 16 vCPUs (AMD EPYC).", "HSE06 relaxation and displacements, in VASP, in the small cell (96 atoms): 2,636 s on 32 vCPUs (AMD EPYC).", "PBEsol relaxation and displacements, in VASP, in the small cell (96 atoms): 1,143 s on 16 vCPUs (AMD EPYC).", "RPBE relaxation and displacements, in VASP, in the small cell (96 atoms): 1,448 s on 16 vCPUs (AMD EPYC).", "r²SCAN single point at another spin, in VASP, in the small cell (96 atoms): 187 s on 16 vCPUs (AMD EPYC)."]}